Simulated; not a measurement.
{"material": "R-3m RbHoS₂(11-20) on I4/mmm Sr₂TiO₄(001)", "family": "junctions of semiconductors and insulators", "design": {"substrate": "Sr2TiO4", "film": "RbHoS2", "fit": 1}, "method": "One abrupt interface between two stoichiometric slabs in vacuum, at 0 K, with the film strained to the substrate. Indices are on the axes of each space group's standard setting. Each crystal was relaxed beforehand in r²SCAN+rVV10 in VASP. The learned potential PET-MAD ranked its faces and endings, and with D3 chose the arrangement, and but for magnetic metals and some other magnets set the film's thinning and inner displacements and each slab's far face, which DFT holds as they are. r²SCAN+rVV10 in our DFT code (PAW, 480 eV, dipole correction) relaxed up to 6 Å on each side of the interface, and the same atoms of each slab alone, for up to three pairs of endings. The values are those of the pair with the highest work of separation less the cost of its two cuts, which is the potential's less what the bare slabs gain in DFT. Band edges are those of the unstrained bulk crystals in HSE06, plus any spin–orbit shift from r²SCAN in VASP, lined up by the atoms' potentials in each slab's middle, and followed to the interface along any field there.", "check_against_measurements": {"summary": "The valence offsets were compared with published measurements on 103 pairs, whatever face was measured, and the conduction offsets on 40, many of them derived from measured gaps. They were 0.91 and 0.93 eV off (root mean square). Half of the valence offsets were within 0.38 eV, but 19 missed by over 1 eV, and the worst by 3.9 eV. Sorted afterwards, those with a face that is said to be made neutral by a partly filled plane, or with a warning of a field, did no better than predicting no change, and those with a gap of over 6 eV were about 1.2 eV off. The work and the dipole are unchecked. About a fifth of the library was added after this comparison: most of its magnets, ordered alloys and semimetals, every crystal of over 24 atoms, and those with Pr, Nd or a noble gas.", "properties": {"valence offset": {"bar": "missed, with a mean error in a change of 0.92 eV, against a bar of 0.35 and 1.76 for predicting no change", "least_change_taken_as_resolved": "0.95 eV"}, "conduction offset": {"bar": "missed, with a mean error in a change of 0.70 eV, against a bar of 0.35 and 1.42 for predicting no change", "least_change_taken_as_resolved": "0.95 eV"}}}, "known_limit": "Where our DFT code holds a lanthanide's 4f shell in the core, it uses pslibrary's PAW files with an added f projector. That projector was set by agreement with VASP, so a repeat in VASP isn't wholly independent. Our DFT code often warns that a k-mesh, which is shifted off Γ, lacks the crystal's symmetry. For 107 bulk crystals with that warning, the HSE06 gaps were within 0.1 eV of VASP's. Its effect on the slabs is untested.", "warnings": ["The 4f electrons of Ho are held in the core, as for a trivalent atom, by pslibrary's PAW files with an added f projector that was set by agreement with VASP.", "Nothing tests how far the two crystals would react in time, or whether this interface could be grown. Other faces, endings or oxygen contents can give very different values."], "caution": "Some of these results are doubtful; see the notes after them.", "substrate": {"formula": "Sr2TiO4", "space_group": "I4/mmm", "lattice_lengths_A": [3.881, 3.881, 12.579], "face": "(001)", "cells_in_the_ending": 1, "outer_planes_before_relaxing": "SrO, TiO₂ at 2.0 Å", "on_the_relaxed_bare_face": "each element's outermost atom lies at a depth of 0.0 Å for O, 0.2 Å for Sr and 1.9 Å for Ti", "hse06_gap_eV": 3.53, "r2scan_rvv10_gap_without_spin_orbit_coupling_eV": 2.43, "spin_orbit_coupling_included": true, "bare_ionisation_energy_eV": 4.86, "bare_electron_affinity_eV": 1.32}, "film": {"formula": "RbHoS2", "space_group": "R-3m", "lattice_lengths_A": [4.022, 4.022, 22.815], "face": "(11-20)", "cells_in_the_ending": 1, "outer_planes_before_relaxing": "RbHoS₂, RbHoS₂ at 2.0 Å", "on_the_relaxed_bare_face": "each element's outermost atom lies at a depth of 0.0 Å for Rb, 0.3 Å for S and 0.8 Å for Ho", "note": "The lattice lengths are the unstrained crystal's, and the bare levels the strained film's.", "hse06_gap_eV": 3.16, "r2scan_rvv10_gap_without_spin_orbit_coupling_eV": 2.62, "spin_orbit_coupling_included": true, "bare_ionisation_energy_eV": 5.24, "bare_electron_affinity_eV": 2.09}, "fit": "2 cells of RbHoS₂(11-20) on 7 of Sr₂TiO₄(001), with [2-201] along [2-10], in 105.5 Å² and 219 atoms; the film is strained by +2.2% and −2.7% in the plane and +0.9% along its normal", "values": {"valence_offset_eV": 1.25, "conduction_offset_eV": 0.87, "work_of_separation_J_per_m2": 0.81, "shortest_distance_across_A": 2.16, "interface_dipole_eV": 1.63, "alignment": "staggered (type II), with the lower conduction edge in Sr₂TiO₄ and the higher valence edge in RbHoS₂"}, "standard_errors": {}, "definitions": {"valence_offset_eV": "The film's valence edge less the substrate's.", "conduction_offset_eV": "The film's conduction edge less the substrate's.", "work_of_separation_J_per_m2": "The energy to part the interface into two relaxed slabs, with the film still strained.", "shortest_distance_across_A": "The shortest distance between an atom of the substrate and one of the film.", "interface_dipole_eV": "How far joining raises the film's levels against the substrate's, from where a common vacuum level puts them."}, "search": ["the learned potential PET-MAD, with D3's dispersion, relaxed 32 placings, and has a work of separation of 0.83 J/m² for this one", "Sr₂TiO₄ ends, before relaxing and in one cell of its face, in SrO, TiO₂ at 2.0 Å", "RbHoS₂ ends, before relaxing and in one cell of its face, in RbHoS₂, RbHoS₂ at 2.0 Å", "the potential has no spin, and was given Y in place of Ho"], "other_endings": [], "bonding": "shortest distance across 2.16 Å (Ho–O, the film's atom first); contacts within 1.17 times their covalent radii and 0.7 Å of both atoms' shortest: Ho–O 1.9 per nm² at 2.16 Å, S–Sr 5.7 per nm² at 2.88–3.36 Å, Rb–O 3.8 per nm² at 3.15–3.30 Å, Rb–Sr 3.8 per nm² at 3.23–3.76 Å", "structure": {"cell_A": [[3.881, 7.763, 0.0], [-11.644, 3.881, 0.0], [0.0, 0.0, 50.4]], "symbols": "O Sr Ti O O Sr O O Sr Ti O O Sr O O Sr Ti O O Sr O O Sr Ti O O Sr O O Sr Ti O O Sr O O Sr Ti O O Sr O O Sr Ti O O Sr O O Sr Ti O O Sr O O Sr Ti O O Sr O O Sr Ti O O Sr O O Sr Ti O O Sr O O Sr Ti O O Sr O O Sr Ti O O Sr O O Sr Ti O O Sr O O Sr Ti O O Sr O O Sr Ti O O Sr O O Sr Ti O O Sr O O Sr Ti O O Sr O O Sr Ti O O Sr O O Sr Ti O O Sr O O Sr Ti O O Sr O Rb Ho S S Rb Ho S S Rb Ho S S Rb Ho S S Rb Ho S S Rb Ho S S Rb Ho S S Rb Ho S S Rb Ho S S Rb Ho S S Rb Ho S S Rb Ho S S Rb Ho S S Rb Ho S S Rb Ho S S Rb Ho S S Rb Ho S S Rb Ho S S", "substrate_atoms": 147, "positions_from_the_learned_potential_A": [[-7.77, 3.88, 7.3], [-5.82, 5.83, 7.47], [-7.76, 3.89, 9.24], [-5.83, 3.88, 9.25], [-7.77, 5.82, 9.25], [-5.82, 5.82, 11.1], [-7.77, 3.88, 11.25], [-5.82, 5.82, 13.57], [-7.76, 3.88, 13.72], [-5.82, 5.82, 15.56], [-7.76, 5.82, 15.56], [-5.82, 3.88, 15.56], [-7.76, 3.88, 17.39], [-5.82, 5.82, 17.55], [-7.75, 3.88, 19.81], [-5.85, 5.92, 20.02], [-7.76, 3.88, 21.78], [-5.77, 3.89, 21.79], [-7.78, 5.83, 21.78], [-5.94, 5.81, 23.72], [-3.64, 7.79, 23.77], [-7.77, 7.76, 7.3], [-5.82, 9.71, 7.47], [-7.76, 7.77, 9.24], [-5.83, 7.76, 9.25], [-7.77, 9.7, 9.25], [-5.82, 9.71, 11.1], [-7.77, 7.76, 11.25], [-5.82, 9.7, 13.57], [-7.76, 7.76, 13.72], [-5.82, 9.7, 15.56], [-7.76, 9.7, 15.56], [-5.82, 7.76, 15.56], [-7.76, 7.76, 17.39], [-5.82, 9.7, 17.55], [-7.69, 7.83, 19.85], [-5.78, 9.6, 20.02], [-7.79, 7.78, 21.93], [-5.82, 7.76, 21.97], [-7.79, 9.75, 21.95], [-5.7, 9.71, 23.72], [-7.76, 3.88, 23.65], [-3.89, 3.88, 7.3], [-1.94, 5.83, 7.47], [-3.88, 3.89, 9.24], [-1.94, 3.88, 9.25], [-3.88, 5.82, 9.25], [-1.94, 5.82, 11.1], [-3.89, 3.88, 11.25], [-1.94, 5.82, 13.57], [-3.88, 3.88, 13.72], [-1.94, 5.82, 15.56], [-3.88, 5.82, 15.56], [-1.94, 3.88, 15.56], [-3.88, 3.88, 17.39], [-1.94, 5.82, 17.55], [-3.74, 3.87, 19.88], [-1.86, 5.86, 20.03], [-3.86, 3.9, 21.7], [-1.97, 3.86, 22.13], [-3.84, 5.78, 21.94], [-1.93, 5.8, 23.75], [-0.32, 7.78, 23.81], [-3.89, 7.76, 7.3], [-5.82, 1.95, 7.47], [-3.88, 7.77, 9.24], [-1.94, 7.76, 9.25], [-3.88, 9.7, 9.25], [-5.82, 1.94, 11.1], [-3.89, 7.76, 11.25], [-5.82, 1.94, 13.57], [-3.88, 7.76, 13.72], [-5.82, 1.94, 15.56], [-3.88, 9.7, 15.56], [-1.94, 7.76, 15.56], [-3.88, 7.76, 17.39], [-5.82, 1.94, 17.55], [-3.95, 7.7, 19.85], [-1.97, 9.63, 20.0], [-3.85, 7.74, 21.93], [-1.93, 7.76, 21.68], [-3.86, 9.69, 21.78], [-5.87, 2.1, 23.61], [-4.26, 4.01, 24.48], [3.87, 7.76, 7.3], [-9.7, 5.83, 7.47], [-11.64, 3.89, 9.24], [-9.71, 3.88, 9.25], [-0.0, 1.94, 9.25], [-9.7, 5.82, 11.1], [3.88, 7.76, 11.25], [-9.7, 5.82, 13.57], [-11.64, 3.88, 13.72], [-9.7, 5.82, 15.56], [0.0, 1.94, 15.56], [-9.7, 3.88, 15.56], [-11.64, 3.88, 17.39], [-9.7, 5.82, 17.55], [3.73, 7.76, 19.89], [-9.67, 5.89, 20.0], [3.86, 7.74, 21.7], [-9.74, 3.87, 21.78], [0.01, 1.88, 21.97], [-9.66, 5.66, 23.6], [-8.0, 7.73, 23.77], [-0.01, 3.88, 7.3], [1.95, 5.83, 7.47], [0.0, 3.89, 9.24], [1.94, 3.88, 9.25], [-0.0, 5.82, 9.25], [1.94, 5.82, 11.1], [-0.0, 3.88, 11.25], [1.94, 5.82, 13.57], [0.0, 3.88, 13.72], [1.94, 5.82, 15.56], [0.0, 5.82, 15.56], [-9.7, 7.76, 15.56], [0.0, 3.88, 17.39], [1.94, 5.82, 17.55], [-0.12, 3.84, 19.9], [1.87, 5.79, 20.02], [0.03, 3.86, 21.97], [1.94, 3.88, 21.67], [0.01, 5.82, 21.92], [1.92, 5.84, 23.75], [-11.25, 3.76, 24.47], [-0.01, 7.76, 7.3], [-1.94, 1.95, 7.47], [0.0, 7.77, 9.24], [1.94, 7.76, 9.25], [-3.88, 1.94, 9.25], [-1.94, 1.94, 11.1], [-0.0, 7.76, 11.25], [-1.94, 1.94, 13.57], [0.0, 7.76, 13.72], [-1.94, 1.94, 15.56], [-3.88, 1.94, 15.56], [1.94, 7.76, 15.56], [0.0, 7.76, 17.39], [-1.94, 1.94, 17.55], [0.13, 7.8, 19.9], [-1.94, 1.94, 20.06], [-0.02, 7.79, 21.98], [1.98, 7.79, 22.15], [-3.88, 2.0, 21.99], [-1.92, 1.95, 24.03], [0.32, 3.85, 23.79], [-9.68, 6.81, 43.1], [-7.73, 10.7, 42.39], [1.56, 7.86, 42.82], [-5.38, 9.65, 42.82], [0.02, 5.84, 40.82], [-5.8, 7.79, 40.87], [-8.37, 8.84, 40.69], [-10.99, 4.79, 40.69], [-9.68, 6.81, 38.64], [-7.74, 10.7, 38.63], [1.41, 7.97, 38.7], [-5.24, 9.54, 38.7], [0.02, 5.85, 36.64], [-5.8, 7.78, 36.64], [-8.33, 8.96, 36.64], [-11.03, 4.67, 36.64], [-9.68, 6.82, 34.61], [-7.74, 10.69, 34.61], [1.37, 7.99, 34.61], [-5.21, 9.52, 34.61], [0.02, 5.85, 32.58], [-5.8, 7.78, 32.58], [-8.33, 8.96, 32.58], [-11.03, 4.67, 32.58], [-9.63, 6.88, 30.56], [-7.71, 10.71, 30.53], [1.41, 7.97, 30.52], [-5.22, 9.54, 30.56], [0.03, 5.84, 28.49], [-5.79, 7.79, 28.42], [-8.28, 9.03, 28.46], [-10.96, 4.9, 28.52], [-1.82, 8.39, 26.49], [-7.52, 10.97, 26.55], [1.53, 7.84, 26.44], [-5.16, 9.62, 26.56], [-1.92, 8.75, 43.1], [-3.85, 4.87, 42.39], [-6.2, 5.92, 42.82], [-1.5, 3.83, 42.82], [-7.74, 3.9, 40.82], [-1.92, 1.96, 40.87], [-4.49, 3.02, 40.69], [-3.23, 6.73, 40.69], [-1.91, 8.75, 38.64], [-3.86, 4.87, 38.63], [-6.36, 6.03, 38.7], [-1.36, 3.72, 38.7], [-7.74, 3.9, 36.64], [-1.92, 1.96, 36.64], [-4.45, 3.14, 36.64], [-3.27, 6.61, 36.64], [-1.92, 8.76, 34.61], [-3.86, 4.87, 34.61], [-6.39, 6.05, 34.61], [-1.33, 3.7, 34.61], [-7.74, 3.9, 32.58], [-1.92, 1.96, 32.58], [-4.45, 3.14, 32.58], [-3.27, 6.61, 32.58], [-1.95, 8.68, 30.57], [-3.88, 4.86, 30.53], [-6.37, 6.03, 30.56], [-1.36, 3.72, 30.52], [-7.74, 3.9, 28.55], [-1.91, 1.97, 28.41], [-4.52, 2.9, 28.52], [-3.32, 6.54, 28.46], [-9.73, 7.15, 26.48], [-4.09, 4.59, 26.55], [-6.43, 5.96, 26.56], [-1.49, 3.86, 26.44]], "relaxed_positions_A": [[-7.77, 3.88, 7.3], [-5.82, 5.83, 7.47], [-7.76, 3.89, 9.24], [-5.83, 3.88, 9.25], [-7.77, 5.82, 9.25], [-5.82, 5.82, 11.1], [-7.77, 3.88, 11.25], [-5.82, 5.82, 13.57], [-7.76, 3.88, 13.72], [-5.82, 5.82, 15.56], [-7.76, 5.82, 15.56], [-5.82, 3.88, 15.56], [-7.76, 3.88, 17.39], [-5.82, 5.82, 17.55], [-7.76, 3.88, 19.8], [-5.86, 5.93, 20.02], [-7.76, 3.88, 21.78], [-5.78, 3.9, 21.78], [-7.78, 5.83, 21.78], [-5.93, 5.81, 23.74], [-3.64, 7.78, 23.77], [-7.77, 7.76, 7.3], [-5.82, 9.71, 7.47], [-7.76, 7.77, 9.24], [-5.83, 7.76, 9.25], [-7.77, 9.7, 9.25], [-5.82, 9.71, 11.1], [-7.77, 7.76, 11.25], [-5.82, 9.7, 13.57], [-7.76, 7.76, 13.72], [-5.82, 9.7, 15.56], [-7.76, 9.7, 15.56], [-5.82, 7.76, 15.56], [-7.76, 7.76, 17.39], [-5.82, 9.7, 17.55], [-7.69, 7.82, 19.83], [-5.79, 9.59, 20.02], [-7.8, 7.78, 21.94], [-5.82, 7.76, 21.97], [-7.79, 9.75, 21.93], [-5.7, 9.72, 23.74], [-7.76, 3.88, 23.65], [-3.89, 3.88, 7.3], [-1.94, 5.83, 7.47], [-3.88, 3.89, 9.24], [-1.94, 3.88, 9.25], [-3.88, 5.82, 9.25], [-1.94, 5.82, 11.1], [-3.89, 3.88, 11.25], [-1.94, 5.82, 13.57], [-3.88, 3.88, 13.72], [-1.94, 5.82, 15.56], [-3.88, 5.82, 15.56], [-1.94, 3.88, 15.56], [-3.88, 3.88, 17.39], [-1.94, 5.82, 17.55], [-3.75, 3.87, 19.86], [-1.86, 5.86, 20.02], [-3.86, 3.9, 21.68], [-1.97, 3.86, 22.11], [-3.85, 5.78, 21.92], [-1.93, 5.79, 23.75], [-0.31, 7.79, 23.79], [-3.89, 7.76, 7.3], [-5.82, 1.95, 7.47], [-3.88, 7.77, 9.24], [-1.94, 7.76, 9.25], [-3.88, 9.7, 9.25], [-5.82, 1.94, 11.1], [-3.89, 7.76, 11.25], [-5.82, 1.94, 13.57], [-3.88, 7.76, 13.72], [-5.82, 1.94, 15.56], [-3.88, 9.7, 15.56], [-1.94, 7.76, 15.56], [-3.88, 7.76, 17.39], [-5.82, 1.94, 17.55], [-3.95, 7.71, 19.83], [-1.98, 9.64, 20.0], [-3.84, 7.75, 21.93], [-1.93, 7.76, 21.68], [-3.86, 9.69, 21.78], [-5.85, 2.12, 23.62], [-4.25, 4.03, 24.49], [3.87, 7.76, 7.3], [-9.7, 5.83, 7.47], [-11.64, 3.89, 9.24], [-9.71, 3.88, 9.25], [-0.0, 1.94, 9.25], [-9.7, 5.82, 11.1], [3.88, 7.76, 11.25], [-9.7, 5.82, 13.57], [-11.64, 3.88, 13.72], [-9.7, 5.82, 15.56], [0.0, 1.94, 15.56], [-9.7, 3.88, 15.56], [-11.64, 3.88, 17.39], [-9.7, 5.82, 17.55], [3.75, 7.77, 19.86], [-9.66, 5.89, 20.0], [3.86, 7.75, 21.68], [-9.74, 3.87, 21.78], [0.01, 1.88, 21.95], [-9.67, 5.65, 23.61], [-8.0, 7.74, 23.77], [-0.01, 3.88, 7.3], [1.95, 5.83, 7.47], [0.0, 3.89, 9.24], [1.94, 3.88, 9.25], [-0.0, 5.82, 9.25], [1.94, 5.82, 11.1], [-0.0, 3.88, 11.25], [1.94, 5.82, 13.57], [0.0, 3.88, 13.72], [1.94, 5.82, 15.56], [0.0, 5.82, 15.56], [-9.7, 7.76, 15.56], [0.0, 3.88, 17.39], [1.94, 5.82, 17.55], [-0.11, 3.84, 19.87], [1.87, 5.79, 20.02], [0.03, 3.86, 21.97], [1.94, 3.88, 21.67], [0.0, 5.82, 21.9], [1.93, 5.86, 23.75], [-11.26, 3.74, 24.49], [-0.01, 7.76, 7.3], [-1.94, 1.95, 7.47], [0.0, 7.77, 9.24], [1.94, 7.76, 9.25], [-3.88, 1.94, 9.25], [-1.94, 1.94, 11.1], [-0.0, 7.76, 11.25], [-1.94, 1.94, 13.57], [0.0, 7.76, 13.72], [-1.94, 1.94, 15.56], [-3.88, 1.94, 15.56], [1.94, 7.76, 15.56], [0.0, 7.76, 17.39], [-1.94, 1.94, 17.55], [0.12, 7.8, 19.87], [-1.94, 1.94, 20.05], [-0.03, 7.79, 21.97], [1.98, 7.79, 22.11], [-3.89, 2.0, 21.96], [-1.93, 1.95, 24.03], [0.31, 3.85, 23.78], [-9.69, 6.8, 43.04], [-7.74, 10.69, 42.33], [1.55, 7.85, 42.76], [-5.39, 9.65, 42.76], [0.02, 5.84, 40.76], [-5.8, 7.78, 40.81], [-8.37, 8.83, 40.63], [-11.0, 4.78, 40.63], [-9.68, 6.81, 38.58], [-7.74, 10.69, 38.57], [1.4, 7.96, 38.64], [-5.25, 9.53, 38.64], [0.02, 5.84, 36.58], [-5.8, 7.78, 36.58], [-8.34, 8.95, 36.58], [-11.03, 4.66, 36.58], [-9.69, 6.81, 34.55], [-7.74, 10.69, 34.55], [1.37, 7.98, 34.55], [-5.21, 9.52, 34.55], [0.02, 5.84, 32.52], [-5.8, 7.78, 32.52], [-8.34, 8.95, 32.52], [-11.03, 4.66, 32.52], [-9.64, 6.87, 30.53], [-7.72, 10.7, 30.52], [1.42, 7.97, 30.48], [-5.24, 9.52, 30.52], [0.02, 5.83, 28.49], [-5.8, 7.78, 28.4], [-8.28, 9.03, 28.44], [-10.97, 4.9, 28.49], [-1.84, 8.38, 26.47], [-7.53, 10.95, 26.57], [1.53, 7.83, 26.44], [-5.17, 9.63, 26.57], [-1.92, 8.74, 43.04], [-3.86, 4.87, 42.33], [-6.21, 5.91, 42.76], [-1.51, 3.82, 42.76], [-7.74, 3.9, 40.76], [-1.92, 1.96, 40.81], [-4.49, 3.01, 40.63], [-3.23, 6.72, 40.63], [-1.92, 8.75, 38.58], [-3.86, 4.87, 38.57], [-6.36, 6.02, 38.64], [-1.36, 3.71, 38.64], [-7.75, 3.9, 36.58], [-1.92, 1.95, 36.58], [-4.46, 3.13, 36.58], [-3.27, 6.61, 36.58], [-1.92, 8.75, 34.55], [-3.86, 4.86, 34.55], [-6.4, 6.04, 34.55], [-1.33, 3.69, 34.55], [-7.75, 3.9, 32.52], [-1.92, 1.95, 32.52], [-4.46, 3.13, 32.52], [-3.27, 6.61, 32.52], [-1.96, 8.68, 30.53], [-3.89, 4.86, 30.52], [-6.36, 6.03, 30.52], [-1.38, 3.7, 30.48], [-7.74, 3.89, 28.54], [-1.92, 1.96, 28.41], [-4.51, 2.9, 28.49], [-3.33, 6.52, 28.44], [-9.73, 7.16, 26.47], [-4.08, 4.59, 26.57], [-6.43, 5.93, 26.57], [-1.5, 3.85, 26.44]], "largest_force_eV_per_A": 0.06}, "notes_on_the_results": {"warnings": ["The crystals have begun to react or mix, and the values include that. These atoms have lost at least half of their shortest bonds to their own crystal, and are bonded to the other: 2 O of Sr₂TiO₄ (from Ti to Ho)."]}, "run_times": ["structure search with the learned potential PET-MAD and D3 (219 atoms): 404 s on 16 vCPUs (AMD EPYC).", "r²SCAN+rVV10 potentials and edges of a bulk crystal in our DFT code, 2 runs (4 to 7 atoms): 4 to 5 s each on 16 vCPUs (AMD EPYC).", "HSE06 band edges of a bulk crystal in our DFT code (7 atoms): 5 s on 16 vCPUs (AMD EPYC).", "HSE06 band edges of a bulk crystal in our DFT code (4 atoms): 28 s on 16 vCPUs (Intel Xeon).", "r²SCAN+rVV10 relaxation of a slab in our DFT code, 3 runs (72 to 219 atoms): 82 to 888 s each on 16 vCPUs (Intel Xeon).", "r²SCAN+rVV10 single point of a slab in our DFT code, 3 runs (72 to 219 atoms): 101 to 538 s each on 16 vCPUs (Intel Xeon)."]}